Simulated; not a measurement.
{"series": "Diffusion of Ag along the Σ7 (321)[-111] symmetric tilt boundary of metals", "what_changes": "the host", "about": "These values are gathered from the members' own records, and the series may have further members that aren't given here. A pair of members is compared in the methods that have both. The methods disagree on it if two put it in opposite orders, each by more than any stated margin, and it's otherwise too close to tell if one is within that margin. Signs are counted likewise. A percentage is null where the mean size is within the margin. Agreement between methods doesn't show that they're right.", "quantities": [{"quantity": "activation energy in the easiest direction, in eV", "methods_and_checks": ["r²SCAN forms and saddles in the DFT code, from a learned potential's search, with the other methods as single points on those structures, scaled to their own lattices. They're at 0 K, with one defect in a small periodic cell. Each activation energy counts from the lowest state in its own cell, so a boundary that binds the mover can have a higher one than the crystal and still carry more. H, B, C, N and O were made to travel only as interstitials. This sort missed its lab check, of activation energies in metals. Differences between guests in one metal were off by 0.41 eV, or 148% of their measured size. Differences between metals' self-diffusion were off by 0.50 eV, or 54% of their measured size. Most guests' measurements are of the triple product, which includes segregation, and were compared with the route's top over the guest in the perfect crystal. The median of three of our higher-energy boundaries stood for a polycrystal. Each was taken in its easiest direction, though a real polycrystal needs the harder ones too."], "members": [{"member": "Cu (fcc)", "r²SCAN": 1.31, "PBEsol": 1.37, "RPBE": 1.11}, {"member": "Rh (fcc)", "r²SCAN": 1.75, "PBEsol": 1.84, "RPBE": 1.58}, {"member": "Au (fcc)", "r²SCAN": 0.74, "PBEsol": 0.93, "RPBE": 0.61}], "agreement": {"margin": 0.05, "all methods": {"on_each_member's_sign": {"agree": 3, "disagree": 0}, "on_each_pair's_order": {"agree": 3, "disagree": 0}}, "PBEsol against r²SCAN": {"on_each_member's_sign": {"agree": 3, "disagree": 0}, "on_each_pair's_order": {"agree": 3, "disagree": 0}, "mean_difference": 0.113, "mean_absolute_difference_as_percent_of_the_mean_size": 8.9, "mean_absolute_difference_in_changes_between_members_as_percent_of_their_mean_size": 12.9}, "RPBE against r²SCAN": {"on_each_member's_sign": {"agree": 3, "disagree": 0}, "on_each_pair's_order": {"agree": 3, "disagree": 0}, "mean_difference": -0.167, "mean_absolute_difference_as_percent_of_the_mean_size": 13.2, "mean_absolute_difference_in_changes_between_members_as_percent_of_their_mean_size": 6.9}}}, {"quantity": "segregation energy of the lowest state, in eV (negative where it's bound)", "methods_and_checks": ["r²SCAN forms and saddles in the DFT code, from a learned potential's search, with the other methods as single points on those structures, scaled to their own lattices. They're at 0 K, with one defect in a small periodic cell. Each activation energy counts from the lowest state in its own cell, so a boundary that binds the mover can have a higher one than the crystal and still carry more. H, B, C, N and O were made to travel only as interstitials. This sort missed its lab check, of activation energies in metals. Differences between guests in one metal were off by 0.41 eV, or 148% of their measured size. Differences between metals' self-diffusion were off by 0.50 eV, or 54% of their measured size. Most guests' measurements are of the triple product, which includes segregation, and were compared with the route's top over the guest in the perfect crystal. The median of three of our higher-energy boundaries stood for a polycrystal. Each was taken in its easiest direction, though a real polycrystal needs the harder ones too."], "members": [{"member": "Cu (fcc)", "r²SCAN": -0.56, "PBEsol": -0.54, "RPBE": -0.47}, {"member": "Rh (fcc)", "r²SCAN": -0.3, "PBEsol": -0.29, "RPBE": -0.29}, {"member": "Au (fcc)", "r²SCAN": -0.01, "PBEsol": 0.0, "RPBE": -0.01}], "agreement": {"margin": 0.05, "all methods": {"on_each_member's_sign": {"agree": 2, "disagree": 0, "too_close_to_tell": 1}, "on_each_pair's_order": {"agree": 3, "disagree": 0}}, "PBEsol against r²SCAN": {"on_each_member's_sign": {"agree": 2, "disagree": 0, "too_close_to_tell": 1}, "on_each_pair's_order": {"agree": 3, "disagree": 0}, "mean_difference": 0.0133, "mean_absolute_difference_as_percent_of_the_mean_size": 4.6, "mean_absolute_difference_in_changes_between_members_as_percent_of_their_mean_size": 1.8}, "RPBE against r²SCAN": {"on_each_member's_sign": {"agree": 2, "disagree": 0, "too_close_to_tell": 1}, "on_each_pair's_order": {"agree": 3, "disagree": 0}, "mean_difference": 0.0333, "mean_absolute_difference_as_percent_of_the_mean_size": 11.5, "mean_absolute_difference_in_changes_between_members_as_percent_of_their_mean_size": 16.4}}}, {"quantity": "activation energy in the easiest direction less the perfect crystal's, in eV", "methods_and_checks": ["r²SCAN forms and saddles in the DFT code, from a learned potential's search, with the other methods as single points on those structures, scaled to their own lattices. They're at 0 K, with one defect in a small periodic cell. Each activation energy counts from the lowest state in its own cell, so a boundary that binds the mover can have a higher one than the crystal and still carry more. H, B, C, N and O were made to travel only as interstitials. This sort missed its lab check, of activation energies in metals. Differences between guests in one metal were off by 0.41 eV, or 148% of their measured size. Differences between metals' self-diffusion were off by 0.50 eV, or 54% of their measured size. Most guests' measurements are of the triple product, which includes segregation, and were compared with the route's top over the guest in the perfect crystal. The median of three of our higher-energy boundaries stood for a polycrystal. Each was taken in its easiest direction, though a real polycrystal needs the harder ones too."], "members": [{"member": "Cu (fcc)", "r²SCAN": -0.49, "PBEsol": -0.55, "RPBE": -0.44}, {"member": "Rh (fcc)", "r²SCAN": -1.7, "PBEsol": -1.99, "RPBE": -1.62}, {"member": "Au (fcc)", "r²SCAN": -0.24, "PBEsol": -0.37, "RPBE": -0.19}], "agreement": {"margin": 0.05, "all methods": {"on_each_member's_sign": {"agree": 3, "disagree": 0}, "on_each_pair's_order": {"agree": 3, "disagree": 0}}, "PBEsol against r²SCAN": {"on_each_member's_sign": {"agree": 3, "disagree": 0}, "on_each_pair's_order": {"agree": 3, "disagree": 0}, "mean_difference": -0.16, "mean_absolute_difference_as_percent_of_the_mean_size": 19.8, "mean_absolute_difference_in_changes_between_members_as_percent_of_their_mean_size": 15.8}, "RPBE against r²SCAN": {"on_each_member's_sign": {"agree": 3, "disagree": 0}, "on_each_pair's_order": {"agree": 3, "disagree": 0}, "mean_difference": 0.06, "mean_absolute_difference_as_percent_of_the_mean_size": 7.4, "mean_absolute_difference_in_changes_between_members_as_percent_of_their_mean_size": 2.1}}}, {"quantity": "activation energy of that mover's dilute flux in the easiest direction less the perfect crystal's, in eV (with the segregation energy counted)", "methods_and_checks": ["r²SCAN forms and saddles in the DFT code, from a learned potential's search, with the other methods as single points on those structures, scaled to their own lattices. They're at 0 K, with one defect in a small periodic cell. Each activation energy counts from the lowest state in its own cell, so a boundary that binds the mover can have a higher one than the crystal and still carry more. H, B, C, N and O were made to travel only as interstitials. This sort missed its lab check, of activation energies in metals. Differences between guests in one metal were off by 0.41 eV, or 148% of their measured size. Differences between metals' self-diffusion were off by 0.50 eV, or 54% of their measured size. Most guests' measurements are of the triple product, which includes segregation, and were compared with the route's top over the guest in the perfect crystal. The median of three of our higher-energy boundaries stood for a polycrystal. Each was taken in its easiest direction, though a real polycrystal needs the harder ones too."], "members": [{"member": "Cu (fcc)", "r²SCAN": -1.05, "PBEsol": -1.09, "RPBE": -0.91}, {"member": "Rh (fcc)", "r²SCAN": -2.0, "PBEsol": -2.28, "RPBE": -1.91}, {"member": "Au (fcc)", "r²SCAN": -0.25, "PBEsol": -0.37, "RPBE": -0.2}], "agreement": {"margin": 0.05, "all methods": {"on_each_member's_sign": {"agree": 3, "disagree": 0}, "on_each_pair's_order": {"agree": 3, "disagree": 0}}, "PBEsol against r²SCAN": {"on_each_member's_sign": {"agree": 3, "disagree": 0}, "on_each_pair's_order": {"agree": 3, "disagree": 0}, "mean_difference": -0.147, "mean_absolute_difference_as_percent_of_the_mean_size": 13.3, "mean_absolute_difference_in_changes_between_members_as_percent_of_their_mean_size": 13.7}, "RPBE against r²SCAN": {"on_each_member's_sign": {"agree": 3, "disagree": 0}, "on_each_pair's_order": {"agree": 3, "disagree": 0}, "mean_difference": 0.0933, "mean_absolute_difference_as_percent_of_the_mean_size": 8.5, "mean_absolute_difference_in_changes_between_members_as_percent_of_their_mean_size": 5.1}}}]}